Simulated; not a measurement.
{"series": "The (111) films of Ir (fcc), with H on the upper face", "what_changes": "the thickness", "about": "These values are gathered from the members' own records, and the series may have further members that aren't given here. A pair of members is compared in the methods that have both. The methods disagree on it if two put it in opposite orders, each by more than any stated margin, and it's otherwise too close to tell if one is within that margin. Signs are counted likewise. A percentage is null where the mean size is within the margin. Agreement between methods doesn't show that they're right.", "quantities": [{"quantity": "the ballistic conductance per area along [10-1], in 1/(fΩ m²)", "methods_and_checks": ["Plane-wave DFT in VASP, for perfect, free-standing cuts through the crystal, relaxed in r²SCAN, and scaled to each other method's lattice. The cover has one atom in every 2 repeats of the bare film, or 7.8 per nm². It's perfectly ordered, so it changes the bands but scatters nothing. Its atoms lie 2.7 Å apart, in rows that are 4.7 Å apart and run at 60° to [10-1] and 30° to [1-21]. PBEsol+SOC has spin–orbit coupling. Sizes are nominal. The ballistic conductance counts the open channels at 300 K, and isn't a resistivity. It hasn't been checked against measurements."], "members": [{"member": "0.67 nm, of Ir6H", "r²SCAN": 1.52, "PBEsol": 1.55, "RPBE": 1.51, "PBEsol+SOC": 1.42}, {"member": "1.11 nm, of Ir10H", "note": "Of the bare film. The largest moment in r²SCAN was 0.16 μB in the relaxation, and 0.00 μB in a final run from those moments, with a narrower smearing and denser k-points, so the moments are unsure.", "r²SCAN": 1.46, "PBEsol": 1.48, "RPBE": 1.45, "PBEsol+SOC": 1.39}, {"member": "1.78 nm, of Ir16H", "r²SCAN": 1.4, "PBEsol": 1.41, "RPBE": 1.38, "PBEsol+SOC": 1.31}, {"member": "3.11 nm, of Ir28H", "r²SCAN": 1.49, "PBEsol": 1.5, "RPBE": 1.48, "PBEsol+SOC": 1.39}], "agreement": {"margin": 0.06, "all methods": {"on_each_member's_sign": {"agree": 4, "disagree": 0}, "on_each_pair's_order": {"agree": 2, "disagree": 0, "too_close_to_tell": 4}}, "PBEsol against r²SCAN": {"on_each_member's_sign": {"agree": 4, "disagree": 0}, "on_each_pair's_order": {"agree": 2, "disagree": 0, "too_close_to_tell": 4}, "mean_difference": 0.0175, "mean_absolute_difference_as_percent_of_the_mean_size": 1.2, "mean_absolute_difference_in_changes_between_members_as_percent_of_their_mean_size": 17.9}, "RPBE against r²SCAN": {"on_each_member's_sign": {"agree": 4, "disagree": 0}, "on_each_pair's_order": {"agree": 2, "disagree": 0, "too_close_to_tell": 4}, "mean_difference": -0.0125, "mean_absolute_difference_as_percent_of_the_mean_size": 0.9, "mean_absolute_difference_in_changes_between_members_as_percent_of_their_mean_size": 7.7}, "PBEsol+SOC against r²SCAN": {"on_each_member's_sign": {"agree": 4, "disagree": 0}, "on_each_pair's_order": {"agree": 2, "disagree": 0, "too_close_to_tell": 4}, "mean_difference": -0.09, "mean_absolute_difference_as_percent_of_the_mean_size": 6.1, "mean_absolute_difference_in_changes_between_members_as_percent_of_their_mean_size": 25.6}}}, {"quantity": "the ballistic conductance per area along [1-21], in 1/(fΩ m²)", "methods_and_checks": ["Plane-wave DFT in VASP, for perfect, free-standing cuts through the crystal, relaxed in r²SCAN, and scaled to each other method's lattice. The cover has one atom in every 2 repeats of the bare film, or 7.8 per nm². It's perfectly ordered, so it changes the bands but scatters nothing. Its atoms lie 2.7 Å apart, in rows that are 4.7 Å apart and run at 60° to [10-1] and 30° to [1-21]. PBEsol+SOC has spin–orbit coupling. Sizes are nominal. The ballistic conductance counts the open channels at 300 K, and isn't a resistivity. It hasn't been checked against measurements."], "members": [{"member": "0.67 nm, of Ir6H", "r²SCAN": 1.6, "PBEsol": 1.62, "RPBE": 1.59, "PBEsol+SOC": 1.55}, {"member": "1.11 nm, of Ir10H", "note": "Of the bare film. The largest moment in r²SCAN was 0.16 μB in the relaxation, and 0.00 μB in a final run from those moments, with a narrower smearing and denser k-points, so the moments are unsure.", "r²SCAN": 1.48, "PBEsol": 1.51, "RPBE": 1.47, "PBEsol+SOC": 1.44}, {"member": "1.78 nm, of Ir16H", "r²SCAN": 1.45, "PBEsol": 1.46, "RPBE": 1.43, "PBEsol+SOC": 1.39}, {"member": "3.11 nm, of Ir28H", "r²SCAN": 1.52, "PBEsol": 1.53, "RPBE": 1.5, "PBEsol+SOC": 1.44}], "agreement": {"margin": 0.06, "all methods": {"on_each_member's_sign": {"agree": 4, "disagree": 0}, "on_each_pair's_order": {"agree": 3, "disagree": 0, "too_close_to_tell": 3}}, "PBEsol against r²SCAN": {"on_each_member's_sign": {"agree": 4, "disagree": 0}, "on_each_pair's_order": {"agree": 4, "disagree": 0, "too_close_to_tell": 2}, "mean_difference": 0.0175, "mean_absolute_difference_as_percent_of_the_mean_size": 1.2, "mean_absolute_difference_in_changes_between_members_as_percent_of_their_mean_size": 14.3}, "RPBE against r²SCAN": {"on_each_member's_sign": {"agree": 4, "disagree": 0}, "on_each_pair's_order": {"agree": 4, "disagree": 0, "too_close_to_tell": 2}, "mean_difference": -0.015, "mean_absolute_difference_as_percent_of_the_mean_size": 1.0, "mean_absolute_difference_in_changes_between_members_as_percent_of_their_mean_size": 8.2}, "PBEsol+SOC against r²SCAN": {"on_each_member's_sign": {"agree": 4, "disagree": 0}, "on_each_pair's_order": {"agree": 3, "disagree": 0, "too_close_to_tell": 3}, "mean_difference": -0.0575, "mean_absolute_difference_as_percent_of_the_mean_size": 3.8, "mean_absolute_difference_in_changes_between_members_as_percent_of_their_mean_size": 26.5}}}, {"quantity": "the adsorption energy over half a molecule, in eV", "methods_and_checks": ["Plane-wave DFT in VASP, for perfect, free-standing cuts through the crystal, relaxed in r²SCAN, and scaled to each other method's lattice. The cover has one atom in every 2 repeats of the bare film, or 7.8 per nm². It's perfectly ordered, so it changes the bands but scatters nothing. Its atoms lie 2.7 Å apart, in rows that are 4.7 Å apart and run at 60° to [10-1] and 30° to [1-21]. PBEsol+SOC has spin–orbit coupling. Sizes are nominal. The ballistic conductance counts the open channels at 300 K, and isn't a resistivity. It hasn't been checked against measurements."], "members": [{"member": "0.67 nm, of Ir6H", "r²SCAN": -0.55, "PBEsol": -0.62, "RPBE": -0.36}, {"member": "1.11 nm, of Ir10H", "note": "Of the bare film. The largest moment in r²SCAN was 0.16 μB in the relaxation, and 0.00 μB in a final run from those moments, with a narrower smearing and denser k-points, so the moments are unsure.", "r²SCAN": -0.55, "PBEsol": -0.63, "RPBE": -0.36}, {"member": "1.78 nm, of Ir16H", "r²SCAN": -0.53, "PBEsol": -0.6, "RPBE": -0.35}, {"member": "3.11 nm, of Ir28H", "r²SCAN": -0.52, "PBEsol": -0.6, "RPBE": -0.34}], "agreement": {"margin": 0.03, "all methods": {"on_each_member's_sign": {"agree": 4, "disagree": 0}, "on_each_pair's_order": {"agree": 0, "disagree": 0, "too_close_to_tell": 6}}, "PBEsol against r²SCAN": {"on_each_member's_sign": {"agree": 4, "disagree": 0}, "on_each_pair's_order": {"agree": 0, "disagree": 0, "too_close_to_tell": 6}, "mean_difference": -0.075, "mean_absolute_difference_as_percent_of_the_mean_size": 14.0, "mean_absolute_difference_in_changes_between_members_as_percent_of_their_mean_size": null}, "RPBE against r²SCAN": {"on_each_member's_sign": {"agree": 4, "disagree": 0}, "on_each_pair's_order": {"agree": 0, "disagree": 0, "too_close_to_tell": 6}, "mean_difference": 0.185, "mean_absolute_difference_as_percent_of_the_mean_size": 34.4, "mean_absolute_difference_in_changes_between_members_as_percent_of_their_mean_size": null}}}]}